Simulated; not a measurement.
{"series": "Selective deposition: Si₂Cl₆ [hexachlorodisilane] on a layer of each inhibitor on bare Cu(111)", "what_changes": "the inhibitor", "about": "These values are gathered from the members' own records, and the series may have further members that aren't given here. A pair of members is compared in the methods that have both. The methods disagree on it if two put it in opposite orders, each by more than any stated margin, and it's otherwise too close to tell if one is within that margin. Signs are counted likewise. A percentage is null where the mean size is within the margin. Agreement between methods doesn't show that they're right.", "quantities": [{"quantity": "the whole precursor's adsorption energy on the full layer, in eV", "methods_and_checks": ["Plane-wave PAW DFT on slabs in the DFT code. Learned potentials proposed the structures, r²SCAN+rVV10 converged them, and any other method is a single point on those. Energies have no zero-point terms. Each member has the fastest of its searched reactions, by transition-state theory at 250 °C and 10 Pa, so the sort can change along the series. A product can fall back until its by-product leaves, or until a further step uses it up, which is assumed to take a second. An H atom that splits off an arriving molecule on a metal is assumed not to return. The layer is one packing in a small periodic cell, on an ideal slab, and a missing molecule repeats in every cell. A real layer has a range of gaps, and boundaries and dirt, and can spread aside to make room. A co-reactant can also change it, as by hydrolysing a silane's remaining ligands. So these numbers don't say whether a real film grows. No barrier in a layer has been checked against a measurement. Forty cases on layers were searched again, from another seed and with twice the effort. In r²SCAN+rVV10, 76 bound states moved by 0.06 eV on average (5% of the binding), and three were lower by 0.2 to 0.9 eV. 126 reactions' tops moved by 0.15 eV (13% of their mean distance from the gas's level): 12 were lower by 0.2 to 1.3 eV, and 14 higher by 0.2 to 1.0. So the fastest rate at 250 °C moved over a hundredfold on 17 of 75 faces. Both searches share their potentials and their rules for sites, and can miss the same path. These are calculated steps on ideal slabs, and no forecast of whether or where a film grows, even where the methods agree. A rule that we built on such steps called 22 of 50 published cases of selective deposition rightly (44%), where always saying “no selectivity” gets 25."], "members": [{"member": "BuSH [butanethiol]", "r²SCAN+rVV10": -0.32, "rev-vdW-DF2": -0.34, "optB88-vdW": -0.56}]}, {"quantity": "the energy of the fastest reaction's top on the full layer, from the reactants, in eV"}, {"quantity": "the whole precursor's adsorption energy on the layer with one molecule missing, in eV", "methods_and_checks": ["Plane-wave PAW DFT on slabs in the DFT code. Learned potentials proposed the structures, r²SCAN+rVV10 converged them, and any other method is a single point on those. Energies have no zero-point terms. Each member has the fastest of its searched reactions, by transition-state theory at 250 °C and 10 Pa, so the sort can change along the series. A product can fall back until its by-product leaves, or until a further step uses it up, which is assumed to take a second. An H atom that splits off an arriving molecule on a metal is assumed not to return. The layer is one packing in a small periodic cell, on an ideal slab, and a missing molecule repeats in every cell. A real layer has a range of gaps, and boundaries and dirt, and can spread aside to make room. A co-reactant can also change it, as by hydrolysing a silane's remaining ligands. So these numbers don't say whether a real film grows. No barrier in a layer has been checked against a measurement. Forty cases on layers were searched again, from another seed and with twice the effort. In r²SCAN+rVV10, 76 bound states moved by 0.06 eV on average (5% of the binding), and three were lower by 0.2 to 0.9 eV. 126 reactions' tops moved by 0.15 eV (13% of their mean distance from the gas's level): 12 were lower by 0.2 to 1.3 eV, and 14 higher by 0.2 to 1.0. So the fastest rate at 250 °C moved over a hundredfold on 17 of 75 faces. Both searches share their potentials and their rules for sites, and can miss the same path. These are calculated steps on ideal slabs, and no forecast of whether or where a film grows, even where the methods agree. A rule that we built on such steps called 22 of 50 published cases of selective deposition rightly (44%), where always saying “no selectivity” gets 25."], "members": [{"member": "BuSH [butanethiol]", "r²SCAN+rVV10": -0.57, "rev-vdW-DF2": -0.53, "optB88-vdW": -0.81}]}, {"quantity": "the energy of the fastest reaction's top on the layer with one molecule missing, from the reactants, in eV"}]}